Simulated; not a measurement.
{"what": "One O atom of 5 eV hits a rearranged form of amorphous Si₃N₄ with F and NH, along the normal, as an ion from a plasma would", "aimed_at": "point 1 of an evenly scattered sequence", "series": "Other records change one of the energy, the projectile, the angle, the aim and the surface.", "method": "Born–Oppenheimer dynamics on r²SCAN forces from plane-wave PAW DFT in VASP, at a cutoff of 400 eV, with the PAW files Si_GW, N_GW_new, H_GW, F_GW_new and O_GW_new, the Γ point, Gaussian smearing of 0.08 eV and no dipole correction. Our script moved the atoms by velocity Verlet, with a varying time step. The slab was relaxed in r²SCAN, to forces of 0.02 eV/Å, and starts at rest, with no thermal or zero-point motion. The O arrives as a neutral atom with 5 eV far from the surface, and stands for an ion that has been neutralised on its way in. It starts spin-polarised, and the total spin is free to change. A lower spin is tried as it nears an atom, and is taken once it's the lower state, with the difference going into the projectile's motion. The atoms at the slab's back are on weak springs, with friction and a mass of at least 16 daltons, so that they take up the shock as a deep solid would. Atoms over 6.1 Å to the side of the first contact have a weaker friction, which takes up what would have spread sideways, unless the projectile has touched them or they're off their sites. Spin-polarised states are tried as atoms come loose. They're also tried every 70 steps while a bond is broken. If a trial's state is lower, and the atom or group that gains the moment is loose, that gets the difference back as motion, having been pulled back by too high a state. Otherwise the difference is lost. Whatever comes clear of the slab is taken out of the cell, and its energy is corrected for the rest of its way by calculating it and the slab apart. The run ends 60 fs after the last atom had 1 eV or was on its way out, or at a limit of time or steps. It goes on for up to 510 fs after the hardest collision while a halogen, or a projectile heavier than He, is driven in and most of the energy is potential, since it may then rebound. If a bond has changed, an atom other than H is over 2 Å from its place, or the slab has gained or lost an atom, it's then relaxed with its back held, which is a sudden quench.", "surface": "The slab was cut from a glass that learned NEP potentials quenched from the melt, and that r²SCAN+rVV10 relaxed to zero stress. Its lower part is held, and the cut bonds there are capped with H. The learned PET-MAD-S 1.6 annealed both the glass and the slab's top, and r²SCAN+rVV10 then chose among several forms. This is one patch of 1.2 nm² of one glass, whose sites differ from each other and from other patches'. Its top has tetrahedra that share an edge, which may be unusually reactive. All that, and any count in its name, describes the surface as it was first made. A further search with nothing added, on learned potentials and then in DFT, found a rearranged form, which is the start here. Its energy against the first, in eV a cell, is -0.44 in r²SCAN+rVV10, -0.82 in RPBE and -0.46 in rev-vdW-DF2. Back bonds broken: 2 Si–N. New ones: 2 Si–N. Pairs of tetrahedra that share an edge, which may be unusually reactive: 6, against 5 at first. A real surface needn't have this form. For this impact it was repeated sideways, to 2 times the area. The cell is Si₆₂N₈₂F₁₀H₃₆, over 233 Å², and 8.8 Å thick. Here only 54 atoms count as its back, and the rest are free.", "known_errors": "This is one trajectory, and no yield or mean. The first collision changes smoothly with the aim and the energy, but what leaves and what damage stays can change wholly with a shift of a few tenths of an Å, as a real surface's vibrations would bring. The surface is undamaged, where one under a plasma is soon disordered. The electrons stay in their ground state, so an ion's neutralisation energy and any heating of the electrons are left out. Along the part of its path that lies no more than 1 Å outside the slab, Lindhard and Scharff's formula puts the projectile's loss to them at 0.6 eV (11% of its energy), which is only a rough guide for so slow an atom, and ignores the slab's gap, which should lessen it. A real atom needs spin–orbit coupling to change its total spin, and so may well keep it through a collision in which this one loses it. The usual cells' sizes and frictions were tested with the learned potential NEP89 and a ZBL repulsion, on 780 impacts of Ar at 25 to 75 eV on 13 surfaces, against cells of about 800 to 1,500 atoms, which for the amorphous ones were wider but no deeper. The projectile's fate was the same in 97%, and the energy that it kept differed by a mean 0.4% of the impact's. Where either cell lost an atom off its top, both lost as many in about 70%. The counts of broken bonds differed by 28% of their mean. This sort of impact hasn't been checked against measurements.", "doubts": ["Some of these results are doubtful; see the notes after them."], "depths": "Depths count down from the host's top, which is the highest atom of its own elements in the slab at rest, outside any loose molecule, and are negative above that. Bonds are judged by distance.", "first_atoms_near_the_line_of_flight_in_r²SCAN": [{"atom": "H", "depth_Å": -0.65, "off_the_line_by_Å": 1.77, "bonded_to": "1 N", "its_shortest_bond_Å": 1.01, "Bader_charge_e": 0.51}, {"atom": "N", "depth_Å": 0.0, "off_the_line_by_Å": 1.3, "bonded_to": "2 Si and 1 H", "its_shortest_bond_Å": 1.01, "Bader_charge_e": -2.01}, {"atom": "Si", "depth_Å": 1.37, "off_the_line_by_Å": 0.42, "bonded_to": "4 N", "its_shortest_bond_Å": 1.68, "Bader_charge_e": 3.08}, {"atom": "N", "depth_Å": 0.98, "off_the_line_by_Å": 1.44, "bonded_to": "2 Si and 1 H", "its_shortest_bond_Å": 1.02, "Bader_charge_e": -2.07}], "outcome_in_r²SCAN": "The O stays, and once relaxed lies 0.2 Å above the host's top, bonded to 1 Si and 1 N (1.59 to 1.66 Å). Nothing leaves within 252 fs. Once relaxed, atoms of the slab that have moved by over 1 Å: 1 Si, 1 N and 2 H (the deepest began 1.4 Å beneath the host's top). The furthest move is 1.53 Å. Bonds between its remaining atoms that are broken: 1 Si–N. New ones: 1 Si–N (2.01 Å).", "the_trajectory_in_r²SCAN": {"fs": 252, "steps": 203, "the_projectile's_greatest_depth_Å": 0.18, "its_closest_approaches_Å": {"F": 2.88, "H": 1.72, "N": 1.39, "Si": 1.39}, "falls_to_a_lower_electronic_state": ["0.22 eV at 23 fs, to a lower spin, of which 0.22 went back into motion"], "greatest_kinetic_energy_of_one_of_the_slab's_atoms_eV": {"Si": {"in_the_trajectory": 1.84, "from_a_head-on_collision_of_two_free_atoms": 4.62}, "N": {"in_the_trajectory": 0.78, "from_a_head-on_collision_of_two_free_atoms": 4.98}, "F": {"in_the_trajectory": 0.17, "from_a_head-on_collision_of_two_free_atoms": 4.96}, "H": {"in_the_trajectory": 0.52, "from_a_head-on_collision_of_two_free_atoms": 1.12}}, "where_the_energy_is_at_the_end_eV": {"the_motion_of_all_that_left": 0.0, "the_motion_of_all_that_stayed": 2.67, "potential_energy": 0.88, "taken_up_by_friction": 1.69, "lost_by_the_total's_error": -0.23}, "some_steps": {"columns": ["fs", "the projectile's depth, Å", "its kinetic energy, eV", "its nearest atom, Å", "the slab's kinetic energy, eV", "the potential energy, eV"], "rows": [[1.2, -2.86, 5.06, "H 2.83", 0.0, -0.06], [9.2, -2.23, 5.15, "H 2.37", 0.0, -0.15], [17.2, -1.6, 5.03, "H 2.03", 0.01, -0.03], [25.3, -0.99, 4.72, "N 1.70", 0.14, 0.14], [33.5, -0.36, 4.83, "N 1.42", 0.57, -0.37], [41.9, 0.14, 1.4, "Si 1.39", 2.32, 1.36], [44.6, 0.18, 1.07, "Si 1.45", 3.31, 0.67], [60.2, -0.08, 1.1, "N 1.55", 2.87, 1.12], [86.2, -0.32, 0.18, "N 1.66", 3.05, 1.84], [125.1, -0.54, 0.37, "N 1.54", 2.88, 1.61], [190.5, -0.18, 0.16, "N 1.44", 2.65, 1.41], [231.2, 0.0, 0.17, "Si 1.63", 2.34, 1.21]]}}, "the_hardest_collision": {"about": "The step with the greatest force on the projectile, before anything had left. Its potential energy counts from the slab at rest and the projectile far away, and is a single point in each method on r²SCAN's structures.", "fs": 41.9, "depth_Å": 0.14, "nearest_atom": "Si", "distance_Å": 1.39, "r²SCAN_force_eV_per_Å": 19.1, "the_projectile's_kinetic_energy_eV": 1.4, "potential_energy_eV": {"r²SCAN": 1.36, "r²SCAN+rVV10": 1.26, "PBEsol": 0.61, "RPBE": 1.78}, "the_methods'_spread": "1.17 eV, which is 23% of the impact's energy"}, "afterwards": {"about": "The slab was relaxed in r²SCAN to forces of 0.07 eV/Å, which can leave a few tenths of an eV of strain. The lasting energy is that of this slab over the untouched slab's and the free projectile's. The other methods' are single points on r²SCAN's structures.", "lasting_energy_eV (negative is downhill)": {"r²SCAN": -1.04, "r²SCAN+rVV10": -1.13, "PBEsol": -1.87, "RPBE": -1.23}, "methods_on_its_sign": "they agree", "starting_places_with_no_like_atom_within_1_Å": "1 Si, 1 N and 2 H", "the_projectile's_place": "1.10 -0.04 0.23", "the_furthest_moves_of_over_1_Å": ["N from 1.28 -0.20 0.00 to 2.56 -0.20 0.83", "H from -1.74 0.68 -0.75 to -0.90 -0.21 -0.24", "H from 1.49 -0.95 0.65 to 2.69 -1.22 0.78", "Si from 0.22 -0.36 -1.37 to -0.10 0.03 -2.30"]}, "starting_structure": {"about": "36 atoms at and beneath the first contact, relaxed in r²SCAN. All places are in Cartesian Å, with x and y from the aim, and z from the host's top. The line of flight crosses x = y = 0 at z = 2.67.", "cell": [[-10.136, 10.854, 0.0], [-11.321, -10.854, 0.0], [0.0, 0.0, 22.8]], "r²SCAN_gap_on_these_k-points_eV": 4.48, "atoms": ["H 1.49 -0.95 0.65", "F 1.66 3.99 0.63", "N 1.28 -0.20 0.00", "F 1.65 -3.77 -0.33", "F -3.66 -1.54 -0.37", "H -2.06 2.84 -0.58", "N 3.06 2.09 -0.68", "H -1.74 0.68 -0.75", "Si 2.14 3.57 -0.82", "Si -4.23 2.18 -0.97", "N -1.41 -0.26 -0.98", "H -1.80 -3.53 -0.99", "Si 2.36 0.56 -1.05", "N -2.57 2.37 -1.32", "Si 0.22 -0.36 -1.37", "Si -2.55 -1.38 -1.52", "N -1.79 -2.87 -1.76", "N 0.68 3.47 -1.82", "Si 4.31 1.95 -1.86", "N 3.39 -0.63 -1.93", "N 1.11 0.87 -2.20", "N 0.69 -1.73 -2.31", "N 0.16 -4.61 -2.41", "Si -0.39 -2.98 -2.75", "N 2.69 -3.32 -2.77", "Si -2.07 2.64 -2.95", "Si 2.30 -1.60 -2.96", "N -3.25 -0.99 -3.03", "Si 0.71 2.27 -3.12", "N 3.44 1.85 -3.31", "N -0.81 1.72 -3.71", "N -3.40 2.07 -3.86", "Si -3.72 0.37 -4.04", "N -0.60 -2.65 -4.40", "N 2.69 -0.82 -4.55", "Si -1.13 1.01 -5.31"]}, "notes_on_the_results": {"doubts": ["The total energy rose by up to 0.23 eV (5% of the impact's energy)."]}, "run_times": ["r²SCAN relaxation in VASP, 2 runs (190 atoms): 3,212 to 3,741 s each on 32 vCPUs (AMD EPYC, Intel Xeon).", "single points of a free atom or molecule in VASP, in several spin states (r²SCAN) (1 atoms): 85 s on 16 vCPUs (AMD EPYC).", "a leg of a r²SCAN trajectory in VASP, 3 runs (191 atoms): 4,598 to 7,413 s each on 32 vCPUs (AMD EPYC, Intel Xeon).", "single points in VASP (r²SCAN, r²SCAN+rVV10, PBEsol, RPBE), 3 runs (190 to 191 atoms): 456 to 486 s each on 32 vCPUs (AMD EPYC, Intel Xeon).", "single points of a free atom or molecule in VASP, in several spin states (r²SCAN, r²SCAN+rVV10, PBEsol, RPBE) (1 atoms): 234 s on 16 vCPUs (AMD EPYC).", "r²SCAN relaxation in VASP, after an impact (191 atoms): 2,576 s on 32 vCPUs (AMD EPYC).", "r²SCAN single point in VASP, with Bader's charges by critic2 (190 atoms): 361 s on 32 vCPUs (AMD EPYC)."]}